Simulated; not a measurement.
{"film": "amorphous In–Ga–Zn oxide (In:Ga:Zn = 3:1:2)", "defect": "one F in place of an O", "series": "F atoms in place of O in amorphous In–Ga–Zn oxide (In:Ga:Zn = 3:1:2), from site to site", "method": "Plane-wave PAW DFT in our DFT code, at the one k-point (¼, ¼, ¼) and at the film's own fixed lattice. r²SCAN found the structures, with the middle of a smooth cutoff at 330 eV in the searches and then at 540 eV. HSE06, DD-PBE0 and HISS are single points at those structures, at 510 eV. DD-PBE0 has 1/ε∞ = 0.26 of exact exchange, by the film's calculated ε∞, and HISS is a double range-separated hybrid. An even number of electrons was relaxed without spin, and then tested for a lower magnetic state in r²SCAN, but not in the hybrids. \"HSE06, relaxed\" is no single point, but has each structure converged again in HSE06. At each charge DFT relaxed starting structures about the site. Where a first round of those gave a form of the wanted sort, with an even number of electrons, a learned potential proposed more. The lowest form of that sort was taken, which needn't be the lowest in the cell. Where hops were searched, it then settled, step by step, into any lower minimum that it reaches with its charge kept, either over less than 0.2 eV or, if that minimum is no hop away, by a way no higher than its lowest hop. The film wasn't annealed about it. At +1 it's the ion F⁻ at the chosen O's site, or within 2.5 Å of it. At −1, r²SCAN searched for a form that traps two further electrons on metals, of which one lies within 4.2 Å of that site or of the ion. Where there is none, or the level (+1/−1) lies over the conduction edge, it's a shallow donor as far as this search shows, and any such trap is at most metastable. Its starts had the ion at or beside its site, so that form and level are for an ion that has had no time to diffuse away. Parting into a neutral vacancy and a distant ion is often lower, and is estimated apart, where both were calculated. That adds the vacancy's formation energy to that of the added ion that is its cell's lowest in r²SCAN, with no interaction or barrier. Charge 0 wasn't searched, since all three traps of one electron that we tested gave it to the band in a larger cell. A hop moves the defect by over 1.5 Å, or changes which anions are bonded to each other. It keeps its charge all the way, and in r²SCAN has a barrier back of at least 0.15 eV. Ways on which the charge leaves for a band weren't aimed at, and don't count. A move of under 2.5 Å counts only if the ion both loses a metal and gains one. Changing places with an O was hardly searched. A hop may only cross the void that it's in, and leaving that can take several times as much, so the lowest doesn't show how mobile it is. Its hops were aimed at places between the film's atoms. Most leave its own site vacant, though an O may move in. Those by way of a second vacancy, which may be far lower, weren't searched. A hop's barrier is r²SCAN's highest saddle over the start, with no zero-point energy or correction for images. Where it has several, those within 0.1 eV of that one were tested too, and some lower ones, as where its prefactor is large. Its rate adds the waiting time over any of them that lengthens the wait by a quarter or more in some method. An untested one may still be the slowest. A rate is along that one way, and counts no time in any minimum but the start. A hop's end may fall further. A single hop may be undone, so these aren't the activation energies of diffusion. Climbing-image nudged elastic bands (NEBs) ran towards the likeliest neighbouring minima. A saddle was sought at each hump, and any that converged was relaxed down both sides, until saddles, or NEBs with no hump, joined the two ends, or a few rounds had run. The lowest hops found are given, with each sort of end in turn. Rates are from harmonic transition-state theory with quantum modes and no thermal expansion, times Skodje and Truhlar's tunnelling factor for a parabolic barrier. A prefactor is one saddle's rate divided by exp(−barrier/kT), so it includes the zero-point energy, which the barrier leaves out. Every method's rate has r²SCAN's prefactor, in which any other mode within 15 cm⁻¹ of zero counts as 15. The modes are the whole cell's, at the lower cutoff. Structures and charges are r²SCAN's. A way that was still unjoined after a few rounds of NEBs was dropped, unless those put it under every joined hop, in which case more were run. In, Ga and Zn count as bonded to O, F or N within 2.65, 2.35 and 2.5 Å, and to Cl within 0.35 more. Two anions are bonded within 2.1 Å, or 2.3 with Cl. A metal's count of O leaves out an added O₂. Its bond to O is broken or made if it passes that length by 0.15 Å on both sides.", "film's_making": "The film is modelled by 7 cubic, periodic and stoichiometric cells of 168 atoms, with no surface and no hydrogen of their own. A learned potential cooled each from a melt, at 10 K/ps from 1,900 to 700 K, at no pressure. 1 more of this film's cells was dropped for beginning to crystallise. r²SCAN relaxed the cells to zero pressure, though a cube keeps a shear stress of about 1 GPa, and aged them: it put a vacancy (neutral, and +2) or a proton at each O, or a hydride beside each metal atom, relaxed, undid that and relaxed again, and kept any form that was over 0.04 eV lower with no O–O or metal–metal bond. A wider search can still find lower ones. A sputtered or ALD film isn't made so, and its structure may differ.", "known_errors": "At 14 sites of seven such defects in two compositions, r²SCAN's search was repeated with about twice the starts and paths. Two, of F and Cl in an O's place, found lower starts and hadn't ended. Of the others' 14 lowest barriers, eight stayed within 0.05 eV, and six fell, by 3 to 23%, so a lower hop is often missed. Converged again in cells four times as large, in r²SCAN at the lower cutoff, 13 barriers moved by 0.06 eV (root mean square; 4% of their mean), and one of them by about 20%. Another, which moves 26 atoms, didn't converge there. At the same structures, 94 r²SCAN barriers, none of them O₂'s, differed in VASP by 0.05 eV (root mean square; 4% of their mean), and the oxide ion's by 9%. Against the RPA at the same structures, 131 barriers of F, Cl, N₂ and the oxide ion differed by 8% in r²SCAN, 4% in HSE06, 5% in DD-PBE0 and 14% in HISS (root mean squares, over their mean of 1.3 eV). These defects' prefactors weren't tested, and nor was the harmonic approximation.", "lab_check": "We know of no measured barrier or rate that is surely this defect's, so these values are unchecked.", "cell": {"atoms": "In36 Ga12 Zn24 O96", "side_Å": 12.87, "film's_density_g/cm³": 6.19}, "site": "cell 2, site 145 (In2Ga), an O that was chosen at random, apart from its cell's others", "charges": [{"charge": "+1", "start": {"it_is": "a fluoride ion", "its_anions": [{"atom": "F", "its_metals_(and_how_many_O_each_has)": "In at 2.09 Å (4 O), In at 2.37 Å (5 O)", "Bader_charge_e": -0.8}]}, "search": "18 relaxations at neighbouring places, 10 NEBs and 10 saddles, some of which may be the same", "hops": [{"hop": "F moves to another place", "its_move_Å": 4.3, "its_metals": {"kept": "none", "lost": "In2", "gained": "In3"}, "from_its_site_at_the_start_and_the_end_Å": [0.2, 4.4], "an_O_ends_within_1_Å_of_where_it_was": false, "saddles_on_the_way": 1, "film's_change": {"furthest_move": "F by 4.30 Å", "move_over_0.5_Å": "1 F, 1 In, 8 O, 1 Ga and 1 Zn", "bonds_broken": "4 In–O and 2 Zn–O", "bonds_made": "2 In–O, 1 Ga–O and 1 Zn–O"}, "saddle": {"its_unstable_mode_moves_most": "F", "its_anions": [{"atom": "F", "its_metals_(and_how_many_O_each_has)": "In at 2.16 Å (4 O), In at 2.37 Å (4 O), In at 2.61 Å (5 O)", "Bader_charge_e": -0.81}], "atoms_within_3.5_Å_of_the_moving_F_xyz": "F 0.00 0.00 0.00; In 1.56 0.62 -1.35; In -0.97 -0.84 1.99; O -1.86 -1.72 0.36; O 0.13 -0.34 -2.56; In -1.65 -1.10 -1.69; O 0.28 0.77 2.52; O 1.65 2.24 0.05; In 0.02 2.59 1.54; O 2.76 -1.25 1.62", "imaginary_wavenumber_cm⁻¹": 84}, "end": {"it_is": "a fluoride ion", "its_anions": [{"atom": "F", "its_metals_(and_how_many_O_each_has)": "In at 2.25 Å (4 O), In at 2.43 Å (5 O), In at 2.44 Å (5 O)", "Bader_charge_e": -0.82}]}, "end_over_the_start_eV": {"r²SCAN": 0.41, "HSE06": 0.34, "DD-PBE0": 0.32, "HISS": 0.14, "HSE06, relaxed": 0.4}, "barrier_eV": {"r²SCAN": 0.82, "HSE06": 0.67, "DD-PBE0": 0.64, "HISS": 0.42, "HSE06, relaxed": 0.74}, "barrier's_range_across_methods": {"eV": 0.4, "percent_of_their_mean": 61}, "zero-point_change_eV": 0.12, "rates": {"100 °C": {"prefactor_THz": 0.00039, "log10_of_the_rate_per_second": {"r²SCAN": -2.4, "HSE06": -0.4, "DD-PBE0": -0.1, "HISS": 3.0, "HSE06, relaxed": -1.3}, "range_in_decades": 5.4}, "250 °C": {"prefactor_THz": 0.00062, "log10_of_the_rate_per_second": {"r²SCAN": 0.9, "HSE06": 2.4, "DD-PBE0": 2.6, "HISS": 4.8, "HSE06, relaxed": 1.7}, "range_in_decades": 3.9}, "400 °C": {"prefactor_THz": 0.00075, "log10_of_the_rate_per_second": {"r²SCAN": 2.8, "HSE06": 3.9, "DD-PBE0": 4.0, "HISS": 5.8, "HSE06, relaxed": 3.4}, "range_in_decades": 3.0}}, "notes": ["Much of the cell rearranges on the way, so its barrier and prefactor may depend strongly on the cell's size."]}], "barriers_of_the_other_hops_that_were_found,_in_r²SCAN_at_the_lower_cutoff_eV": [0.94, 2.25, 3.47]}], "note_on_the_runs": "A run of rough relaxations has up to four, with the time of all and the steps of the longest.", "run_times": ["rough r²SCAN relaxations of a search, in our DFT code, 5 runs (168 atoms): 343 to 1,390 s each on 4 vCPUs (AMD EPYC, Intel Xeon).", "rough r²SCAN bands, with their saddles and descents, in our DFT code, 10 runs (168 atoms): 530 to 3,144 s each on 4 vCPUs (AMD EPYC, AMD EPYC 9755, Intel Xeon).", "r²SCAN saddle search and single point, in our DFT code (168 atoms): 333 s on 8 vCPUs (AMD EPYC 9755).", "single points in HSE06, DD-PBE0, HISS, with the search for lower states, in our DFT code, 2 runs (168 atoms): 44 to 54 s each on one H100.", "HSE06 saddle search and single point, in our DFT code (168 atoms): 31 s on one H100.", "r²SCAN relaxation and single point, in our DFT code (168 atoms): 242 s on 8 vCPUs (AMD EPYC 9755).", "HSE06 relaxation and single point, in our DFT code (168 atoms): 23 s on one H100.", "the whole cell's rough r²SCAN force constants, by finite differences, in our DFT code, 2 runs (168 atoms): 211 to 213 s each on one H100."]}